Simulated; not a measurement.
{"series": "A film of a polar (Pca2₁) fluorite-type crystal (001), 8 cation planes thick, at the polar bulk's lattice, between RhAl(110) electrodes, polarised upwards, with one O moved from the film's outermost layer into the electrode at the top face", "what_changes": "the film", "about": "These values are gathered from the members' own records, and the series may have further members that aren't given here. A pair of members is compared in the methods that have both. The methods disagree on it if two put it in opposite orders, each by more than any stated margin, and it's otherwise too close to tell if one is within that margin. Signs are counted likewise. A percentage is null where the mean size is within the margin. Agreement between methods doesn't show that they're right.", "quantities": [{"quantity": "the energy to make the defect, in eV", "methods_and_checks": ["Each is a shorted, periodic stack at 0 K, relaxed in r²SCAN+rVV10 in VASP from one domain, with interfaces that the learned potential PET-MAD proposed. The other methods are single points on that structure. The electrodes are strained onto the film, by amounts and in cells that can differ between members. An alloy is one ordered arrangement. A stack with an electrode of pure Fe, Co or Ni has collinear spin, and any other has no spin, even if it's magnetic. A defect can trade electrons with the electrodes, and a charged one is then a sheet of charge, which can cost more than a dilute one would. Against measurements of which electrode takes more oxygen from Hf₀.₅Zr₀.₅O₂, three of four pairs are in the right order, which just misses our mark. TiN rightly comes before RuO₂, Mo and Pt, but W wrongly comes after Pt, by 0.3 eV (9%). Faces of nearly the same energy can have very different barriers, and the search can miss a lower one. Between HfO₂, Hf₀.₅Zr₀.₅O₂ and ZrO₂ on one electrode, beyond the usual shift between those films, 30% of the barriers differed by over 0.25 eV (14% of their mean), and the worst by 2.5 eV, which can reverse the change on switching. So such a difference may come from the face that was found, and not from the film or electrode."], "members": [{"member": "HfO₂", "note": "There is one in 79 Å², and the emptied site is 17.9 Å above the bottom cation plane and the atom is 20.7 Å above the bottom cation plane. Its cell has 79 Å², with an electrode strained by up to 3%. It has doubts on a distorted electrode.", "r²SCAN+rVV10": 2.89, "PBEsol": 2.81, "LDA": 2.69, "RPBE": 2.88}, {"member": "Hf₀.₅Zr₀.₅O₂", "note": "There is one in 79 Å², and the emptied site is 18.0 Å above the bottom cation plane and the atom is 21.2 Å above the bottom cation plane. Its cell has 79 Å², with an electrode strained by up to 4%. It has doubts on a distorted electrode and large moves of the atoms near its defect.", "r²SCAN+rVV10": 3.17, "PBEsol": 2.89, "LDA": 2.73, "RPBE": 3.1}, {"member": "ZrO₂", "note": "There is one in 80 Å², and the emptied site is 18.1 Å above the bottom cation plane and the atom is 21.2 Å above the bottom cation plane. Its cell has 80 Å², with an electrode strained by up to 4%. It has doubts on a distorted electrode and large moves of the atoms near its defect.", "r²SCAN+rVV10": 2.81, "PBEsol": 2.56, "LDA": 2.37, "RPBE": 2.82}], "agreement": {"margin": 0.05, "all methods": {"on_each_member's_sign": {"agree": 3, "disagree": 0}, "on_each_pair's_order": {"agree": 2, "disagree": 0, "too_close_to_tell": 1}}, "PBEsol against r²SCAN+rVV10": {"on_each_member's_sign": {"agree": 3, "disagree": 0}, "on_each_pair's_order": {"agree": 3, "disagree": 0}, "mean_difference": -0.203, "mean_absolute_difference_as_percent_of_the_mean_size": 6.9, "mean_absolute_difference_in_changes_between_members_as_percent_of_their_mean_size": 55.6}, "LDA against r²SCAN+rVV10": {"on_each_member's_sign": {"agree": 3, "disagree": 0}, "on_each_pair's_order": {"agree": 2, "disagree": 0, "too_close_to_tell": 1}, "mean_difference": -0.36, "mean_absolute_difference_as_percent_of_the_mean_size": 12.2, "mean_absolute_difference_in_changes_between_members_as_percent_of_their_mean_size": 66.7}, "RPBE against r²SCAN+rVV10": {"on_each_member's_sign": {"agree": 3, "disagree": 0}, "on_each_pair's_order": {"agree": 3, "disagree": 0}, "mean_difference": -0.0233, "mean_absolute_difference_as_percent_of_the_mean_size": 1.0, "mean_absolute_difference_in_changes_between_members_as_percent_of_their_mean_size": 22.2}}}]}